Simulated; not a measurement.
{"series": "Adsorption of the hydrides of group 15 on α-cristobalite SiO₂(101) with 4.9 F per nm²", "what_changes": "the element", "about": "These values are gathered from the members' own records, and the series may have further members that aren't given here. A pair of members is compared in the methods that have both. The methods disagree on it if two put it in opposite orders, each by more than any stated margin, and it's otherwise too close to tell if one is within that margin. Signs are counted likewise. A percentage is null where the mean size is within the margin. Agreement between methods doesn't show that they're right.", "quantities": [{"quantity": "adsorption energy, in eV", "methods_and_checks": ["Plane-wave PAW DFT, with one adsorbate in a periodic slab's cell. A learned potential proposed the poses, r²SCAN+rVV10 relaxed the best, and the other functionals took its lowest structure, which they relaxed again on metals and left as it was elsewhere, so another form may be lower in them. Each value is for the lowest structure found in which the adsorbate stays whole, counted from the clean slab and the free adsorbate, and is negative for binding. A member that reacted in every start, or in effect in its lowest structure, is missing. Reactions weren't searched for and no barrier was calculated, so a member with no remark on a lower product may be only metastable too. Members can also differ in their cell, as each one's coverage shows, and unlike surfaces in their slab's thickness and in how fully they're ended."], "members": [{"member": "NH3", "note": "0.6 per nm²; no bond to the surface; its class is unchecked against measurements", "r²SCAN+rVV10": -0.34, "rev-vdW-DF2": -0.28, "RPBE-D3": -0.28, "HSE06-D3": -0.31, "ωB97M-V": -0.33}, {"member": "PH3", "note": "0.6 per nm²; no bond to the surface; its class is unchecked against measurements", "r²SCAN+rVV10": -0.25, "rev-vdW-DF2": -0.21, "RPBE-D3": -0.21, "HSE06-D3": -0.28, "ωB97M-V": -0.26}, {"member": "AsH3", "note": "0.6 per nm²; no bond to the surface; its class is unchecked against measurements", "r²SCAN+rVV10": -0.24, "rev-vdW-DF2": -0.19, "RPBE-D3": -0.22, "HSE06-D3": -0.29, "ωB97M-V": -0.25}], "agreement": {"margin": 0.05, "all methods": {"on_each_member's_sign": {"agree": 3, "disagree": 0}, "on_each_pair's_order": {"agree": 0, "disagree": 0, "too_close_to_tell": 3}}, "rev-vdW-DF2 against r²SCAN+rVV10": {"on_each_member's_sign": {"agree": 3, "disagree": 0}, "on_each_pair's_order": {"agree": 2, "disagree": 0, "too_close_to_tell": 1}, "mean_difference": 0.05, "mean_absolute_difference_as_percent_of_the_mean_size": 18.1, "mean_absolute_difference_in_changes_between_members_as_percent_of_their_mean_size": 20.0}, "RPBE-D3 against r²SCAN+rVV10": {"on_each_member's_sign": {"agree": 3, "disagree": 0}, "on_each_pair's_order": {"agree": 2, "disagree": 0, "too_close_to_tell": 1}, "mean_difference": 0.04, "mean_absolute_difference_as_percent_of_the_mean_size": 14.5, "mean_absolute_difference_in_changes_between_members_as_percent_of_their_mean_size": 40.0}, "HSE06-D3 against r²SCAN+rVV10": {"on_each_member's_sign": {"agree": 3, "disagree": 0}, "on_each_pair's_order": {"agree": 0, "disagree": 0, "too_close_to_tell": 3}, "mean_difference": -0.0167, "mean_absolute_difference_as_percent_of_the_mean_size": 13.3, "mean_absolute_difference_in_changes_between_members_as_percent_of_their_mean_size": 80.0}, "ωB97M-V against r²SCAN+rVV10": {"on_each_member's_sign": {"agree": 3, "disagree": 0}, "on_each_pair's_order": {"agree": 2, "disagree": 0, "too_close_to_tell": 1}, "mean_difference": -0.00333, "mean_absolute_difference_as_percent_of_the_mean_size": 3.6, "mean_absolute_difference_in_changes_between_members_as_percent_of_their_mean_size": 20.0}}}]}